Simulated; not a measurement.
{"material": "I4₁/a SrWO₄(001) on Cm AlGa₃N₄(010) [wurtzite (11-20)]", "family": "junctions of semiconductors and insulators", "design": {"substrate": "AlGa3N4", "film": "SrWO4", "fit": 1}, "method": "One abrupt interface between two stoichiometric slabs in vacuum, at 0 K, with the film strained to the substrate. Indices are on the axes of each space group's standard setting. Each crystal was relaxed beforehand in r²SCAN+rVV10 in VASP. The learned potential PET-MAD ranked its faces and endings, and with D3 chose the arrangement, and but for magnetic metals and some other magnets set the film's thinning and inner displacements and each slab's far face, which DFT holds as they are. r²SCAN+rVV10 in our DFT code (PAW, 480 eV, dipole correction) relaxed up to 6 Å on each side of the interface, and the same atoms of each slab alone, for up to three pairs of endings. The values are those of the pair with the highest work of separation less the cost of its two cuts, which is the potential's less what the bare slabs gain in DFT. Band edges are those of the unstrained bulk crystals in HSE06, plus any spin–orbit shift from r²SCAN in VASP, lined up by the atoms' potentials in each slab's middle, and followed to the interface along any field there.", "check_against_measurements": {"summary": "The valence offsets were compared with published measurements on 103 pairs, whatever face was measured, and the conduction offsets on 40, many of them derived from measured gaps. They were 0.91 and 0.93 eV off (root mean square). Half of the valence offsets were within 0.38 eV, but 19 missed by over 1 eV, and the worst by 3.9 eV. Sorted afterwards, those with a face that is said to be made neutral by a partly filled plane, or with a warning of a field, did no better than predicting no change, and those with a gap of over 6 eV were about 1.2 eV off. The work and the dipole are unchecked. About a fifth of the library was added after this comparison: most of its magnets, ordered alloys and semimetals, every crystal of over 24 atoms, and those with Pr, Nd or a noble gas.", "properties": {"valence offset": {"bar": "missed, with a mean error in a change of 0.92 eV, against a bar of 0.35 and 1.76 for predicting no change", "least_change_taken_as_resolved": "0.95 eV"}, "conduction offset": {"bar": "missed, with a mean error in a change of 0.70 eV, against a bar of 0.35 and 1.42 for predicting no change", "least_change_taken_as_resolved": "0.95 eV"}}}, "known_limit": "Our DFT code often warns that a k-mesh, which is shifted off Γ, lacks the crystal's symmetry. For 107 bulk crystals with that warning, the HSE06 gaps were within 0.1 eV of VASP's. Its effect on the slabs is untested.", "warnings": ["AlGa₃N₄ is a small ordered cell, which stands for a crystal whose mixed atoms are usually disordered. Its gap and band edges may differ from a random one's by a few tenths of an eV.", "Nothing tests how far the two crystals would react in time, or whether this interface could be grown. Other faces, endings or oxygen contents can give very different values."], "caution": "Some of these results are doubtful; see the notes after them.", "substrate": {"formula": "AlGa3N4", "space_group": "Cm", "lattice_lengths_A": [11.642, 3.161, 5.475], "face": "(010)", "cells_in_the_ending": 1, "outer_planes_before_relaxing": "AlGa₃N₄, AlGa₃N₄ at 1.6 Å", "on_the_relaxed_bare_face": "each element's outermost atom lies at a depth of 0.0 Å for N, 0.2 Å for Ga and 0.3 Å for Al", "hse06_gap_eV": 3.73, "r2scan_rvv10_gap_without_spin_orbit_coupling_eV": 2.87, "spin_orbit_coupling_included": true, "bare_ionisation_energy_eV": 6.68, "bare_electron_affinity_eV": 2.95}, "film": {"formula": "SrWO4", "space_group": "I4_1/a", "lattice_lengths_A": [5.406, 5.406, 11.843], "face": "(001)", "cells_in_the_ending": 1, "outer_planes_before_relaxing": "O₂, SrW at 1.0 Å, O₂ at 2.0 Å, O₂ at 3.0 Å", "on_the_relaxed_bare_face": "each element's outermost atom lies at a depth of 0.0 Å for O, 1.0 Å for Sr and 1.0 Å for W", "note": "The lattice lengths are the unstrained crystal's, and the bare levels the strained film's.", "hse06_gap_eV": 5.95, "r2scan_rvv10_gap_without_spin_orbit_coupling_eV": 4.91, "spin_orbit_coupling_included": true, "bare_ionisation_energy_eV": 8.33, "bare_electron_affinity_eV": 2.38}, "fit": "2 cells of SrWO₄(001) on 1 of AlGa₃N₄(010), with [100] along [001], in 56.3 Å² and 180 atoms; the film is strained by +1.3% and −5.0% in the plane and +2.0% along its normal", "values": {"valence_offset_eV": -1.87, "conduction_offset_eV": 0.34, "work_of_separation_J_per_m2": 1.77, "shortest_distance_across_A": 1.8, "interface_dipole_eV": -0.23, "alignment": "straddling (type I), with the lower conduction edge in AlGa₃N₄ and the higher valence edge in AlGa₃N₄"}, "standard_errors": {}, "definitions": {"valence_offset_eV": "The film's valence edge less the substrate's.", "conduction_offset_eV": "The film's conduction edge less the substrate's.", "work_of_separation_J_per_m2": "The energy to part the interface into two relaxed slabs, with the film still strained.", "shortest_distance_across_A": "The shortest distance between an atom of the substrate and one of the film.", "interface_dipole_eV": "How far joining raises the film's levels against the substrate's, from where a common vacuum level puts them."}, "search": ["the learned potential PET-MAD, with D3's dispersion, relaxed 32 placings, and has a work of separation of 1.72 J/m² for this one", "AlGa₃N₄ ends, before relaxing and in one cell of its face, in AlGa₃N₄, AlGa₃N₄ at 1.6 Å", "SrWO₄ ends, before relaxing and in one cell of its face, in O₂, SrW at 1.0 Å, O₂ at 2.0 Å, O₂ at 3.0 Å", "AlGa₃N₄'s indices are on its ordered cell's axes, and its (010) is the (11-20) face of its parent wurtzite"], "other_endings": [], "bonding": "shortest distance across 1.80 Å (O–Al, the film's atom first); contacts within 1.17 times their covalent radii and 0.7 Å of both atoms' shortest: O–Al 1.8 per nm² at 1.80 Å, O–Ga 5.3 per nm² at 1.92–1.98 Å, W–N 3.6 per nm² at 2.30–2.35 Å, Sr–N 3.6 per nm² at 2.60–2.63 Å", "structure": {"cell_A": [[5.475, 0.0, 0.0], [0.001, 10.274, 0.0], [0.0, 0.0, 51.84]], "symbols": "Ga Ga Ga Al N N N N Ga Ga Ga Al N N N N Ga Ga Ga Al N N N N Ga Ga Ga Al N N N N Ga Ga Ga Al N N N N Ga Ga Ga Al N N N N Ga Ga Ga Al N N N N Ga Ga Ga Al N N N N Ga Ga Ga Al N N N N Ga Ga Ga Al N N N N Ga Ga Ga Al N N N N Ga Ga Ga Al N N N N O O Sr W O O O O Sr W O O O O Sr W O O O O Sr W O O O O Sr W O O O O Sr W O O O O Sr W O O O O Sr W O O O O Sr W O O O O Sr W O O O O Sr W O O O O Sr W O O O O Sr W O O O O Sr W O O", "substrate_atoms": 96, "positions_from_the_learned_potential_A": [[2.54, 5.03, 6.77], [1.08, 2.45, 6.78], [2.56, 10.17, 6.77], [1.09, 7.61, 6.8], [2.76, 3.22, 6.63], [0.88, 0.65, 6.52], [2.71, 8.36, 6.57], [0.9, 5.85, 6.56], [5.45, 0.0, 8.09], [3.67, 7.72, 8.1], [5.46, 5.15, 8.09], [3.66, 2.59, 8.12], [0.04, 8.32, 8.15], [3.65, 5.78, 8.13], [5.44, 3.2, 8.14], [3.65, 0.69, 8.13], [2.73, 5.14, 9.74], [0.92, 2.58, 9.74], [2.74, 0.01, 9.74], [0.92, 7.72, 9.74], [2.78, 3.17, 9.72], [0.9, 0.63, 9.71], [2.71, 8.34, 9.72], [0.91, 5.81, 9.71], [5.48, 10.27, 11.3], [3.65, 7.72, 11.3], [0.01, 5.16, 11.3], [3.65, 2.59, 11.3], [0.04, 8.31, 11.3], [3.65, 5.77, 11.3], [5.44, 3.21, 11.3], [3.66, 0.69, 11.3], [2.74, 5.14, 12.88], [0.91, 2.58, 12.88], [2.75, 0.02, 12.88], [0.92, 7.72, 12.88], [2.78, 3.17, 12.88], [0.91, 0.64, 12.88], [2.7, 8.34, 12.88], [0.92, 5.83, 12.88], [5.48, 10.27, 14.46], [3.65, 7.72, 14.46], [0.01, 5.16, 14.46], [3.65, 2.59, 14.46], [0.04, 8.31, 14.46], [3.65, 5.77, 14.46], [5.44, 3.21, 14.46], [3.66, 0.69, 14.46], [2.74, 5.14, 16.04], [0.91, 2.58, 16.04], [2.75, 0.02, 16.04], [0.92, 7.72, 16.04], [2.78, 3.17, 16.04], [0.91, 0.64, 16.04], [2.7, 8.34, 16.04], [0.92, 5.83, 16.04], [5.48, 10.27, 17.62], [3.65, 7.72, 17.62], [0.01, 5.16, 17.62], [3.65, 2.59, 17.62], [0.04, 8.31, 17.62], [3.65, 5.77, 17.62], [5.44, 3.21, 17.62], [3.66, 0.69, 17.62], [2.74, 5.14, 19.21], [0.92, 2.59, 19.2], [2.75, 0.03, 19.21], [0.92, 7.72, 19.19], [2.78, 3.18, 19.19], [0.92, 0.64, 19.19], [2.7, 8.35, 19.19], [0.92, 5.82, 19.2], [5.47, 10.27, 20.77], [3.66, 7.73, 20.76], [0.0, 5.15, 20.76], [3.66, 2.59, 20.76], [0.04, 8.32, 20.75], [3.64, 5.78, 20.81], [5.44, 3.21, 20.76], [3.65, 0.69, 20.81], [2.71, 5.14, 22.41], [0.92, 2.59, 22.36], [2.73, 0.04, 22.41], [0.92, 7.73, 22.35], [2.77, 3.19, 22.32], [0.9, 0.65, 22.35], [2.69, 8.36, 22.33], [0.9, 5.83, 22.35], [5.37, 10.23, 23.82], [3.73, 7.69, 23.78], [5.38, 5.08, 23.81], [3.71, 2.58, 23.81], [0.03, 8.34, 23.84], [3.58, 5.78, 24.08], [5.45, 3.21, 23.87], [3.59, 0.71, 24.07], [0.77, 3.68, 45.32], [4.55, 6.49, 45.32], [2.67, 5.08, 44.39], [5.41, 7.65, 44.3], [4.11, 3.36, 43.38], [1.24, 6.8, 43.39], [1.21, 4.27, 42.39], [4.13, 5.88, 42.39], [2.67, 2.51, 41.39], [5.4, 5.08, 41.44], [4.63, 3.85, 40.41], [0.71, 6.3, 40.42], [3.45, 6.3, 39.37], [1.89, 3.85, 39.37], [5.4, 7.64, 38.37], [2.67, 5.08, 38.34], [1.37, 5.81, 37.36], [3.96, 4.34, 37.36], [3.96, 6.91, 36.36], [1.37, 3.24, 36.36], [5.4, 5.08, 35.34], [2.67, 7.64, 35.37], [1.89, 6.42, 34.35], [3.45, 3.73, 34.34], [0.71, 3.73, 33.33], [4.62, 6.42, 33.33], [2.67, 5.07, 32.33], [5.41, 7.64, 32.3], [4.11, 3.24, 31.32], [1.22, 6.91, 31.32], [1.22, 4.32, 30.31], [4.1, 5.83, 30.29], [2.68, 2.53, 29.28], [5.42, 5.1, 29.34], [4.61, 3.89, 28.32], [0.67, 6.43, 28.4], [3.47, 6.2, 26.94], [1.82, 4.06, 27.35], [5.47, 7.72, 26.4], [2.55, 5.0, 26.01], [0.99, 5.68, 25.35], [3.21, 3.41, 25.33], [0.77, 8.82, 45.32], [4.55, 1.35, 45.32], [2.67, 10.21, 44.39], [5.41, 2.51, 44.3], [4.11, 8.5, 43.38], [1.24, 1.66, 43.39], [1.21, 9.41, 42.39], [4.13, 0.74, 42.39], [2.67, 7.64, 41.39], [5.41, 10.21, 41.44], [4.63, 8.98, 40.41], [0.71, 1.17, 40.42], [3.45, 1.16, 39.37], [1.89, 8.99, 39.37], [5.4, 2.51, 38.37], [2.67, 10.21, 38.34], [1.37, 0.67, 37.36], [3.96, 9.48, 37.36], [3.96, 1.77, 36.36], [1.37, 8.38, 36.36], [5.41, 10.21, 35.34], [2.67, 2.51, 35.37], [1.88, 1.28, 34.35], [3.45, 8.86, 34.34], [0.71, 8.87, 33.33], [4.62, 1.28, 33.33], [2.67, 10.21, 32.33], [5.4, 2.51, 32.3], [4.11, 8.38, 31.32], [1.22, 1.77, 31.32], [1.22, 9.46, 30.32], [4.1, 0.68, 30.3], [2.68, 7.68, 29.28], [5.42, 10.24, 29.34], [4.61, 9.02, 28.33], [0.66, 1.3, 28.41], [3.46, 1.09, 26.97], [1.79, 9.23, 27.38], [5.46, 2.58, 26.4], [2.56, 10.16, 26.04], [1.0, 0.54, 25.35], [3.28, 8.6, 25.41]], "relaxed_positions_A": [[2.54, 5.03, 6.77], [1.08, 2.45, 6.78], [2.56, 10.17, 6.77], [1.09, 7.61, 6.8], [2.76, 3.22, 6.63], [0.88, 0.65, 6.52], [2.71, 8.36, 6.57], [0.9, 5.85, 6.56], [5.45, 0.0, 8.09], [3.67, 7.72, 8.1], [5.46, 5.15, 8.09], [3.66, 2.59, 8.12], [0.04, 8.32, 8.15], [3.65, 5.78, 8.13], [5.44, 3.2, 8.14], [3.65, 0.69, 8.13], [2.73, 5.14, 9.74], [0.92, 2.58, 9.74], [2.74, 0.01, 9.74], [0.92, 7.72, 9.74], [2.78, 3.17, 9.72], [0.9, 0.63, 9.71], [2.71, 8.34, 9.72], [0.91, 5.81, 9.71], [5.48, 10.27, 11.3], [3.65, 7.72, 11.3], [0.01, 5.16, 11.3], [3.65, 2.59, 11.3], [0.04, 8.31, 11.3], [3.65, 5.77, 11.3], [5.44, 3.21, 11.3], [3.66, 0.69, 11.3], [2.74, 5.14, 12.88], [0.91, 2.58, 12.88], [2.75, 0.02, 12.88], [0.92, 7.72, 12.88], [2.78, 3.17, 12.88], [0.91, 0.64, 12.88], [2.7, 8.34, 12.88], [0.92, 5.83, 12.88], [5.48, 10.27, 14.46], [3.65, 7.72, 14.46], [0.01, 5.16, 14.46], [3.65, 2.59, 14.46], [0.04, 8.31, 14.46], [3.65, 5.77, 14.46], [5.44, 3.21, 14.46], [3.66, 0.69, 14.46], [2.74, 5.14, 16.04], [0.91, 2.58, 16.04], [2.75, 0.02, 16.04], [0.92, 7.72, 16.04], [2.78, 3.17, 16.04], [0.91, 0.64, 16.04], [2.7, 8.34, 16.04], [0.92, 5.83, 16.04], [5.48, 10.27, 17.62], [3.65, 7.72, 17.62], [0.01, 5.16, 17.62], [3.65, 2.59, 17.62], [0.04, 8.31, 17.62], [3.65, 5.77, 17.62], [5.44, 3.21, 17.62], [3.66, 0.69, 17.62], [2.74, 5.14, 19.22], [0.91, 2.58, 19.2], [2.75, 0.02, 19.22], [0.92, 7.72, 19.19], [2.77, 3.18, 19.19], [0.91, 0.64, 19.2], [2.71, 8.35, 19.2], [0.92, 5.82, 19.2], [5.47, 10.27, 20.77], [3.66, 7.73, 20.76], [-0.0, 5.15, 20.77], [3.65, 2.59, 20.77], [0.04, 8.31, 20.75], [3.64, 5.78, 20.82], [5.44, 3.2, 20.76], [3.64, 0.68, 20.82], [2.71, 5.14, 22.42], [0.91, 2.58, 22.36], [2.72, 0.03, 22.43], [0.91, 7.73, 22.35], [2.76, 3.18, 22.33], [0.89, 0.65, 22.35], [2.69, 8.35, 22.34], [0.9, 5.83, 22.36], [5.36, 10.22, 23.83], [3.72, 7.68, 23.8], [5.37, 5.07, 23.82], [3.7, 2.58, 23.82], [0.02, 8.34, 23.84], [3.58, 5.78, 24.1], [5.44, 3.2, 23.87], [3.59, 0.7, 24.09], [0.81, 3.68, 45.29], [4.59, 6.49, 45.29], [2.71, 5.08, 44.35], [5.44, 7.65, 44.27], [4.15, 3.36, 43.34], [1.27, 6.8, 43.36], [1.25, 4.28, 42.36], [4.17, 5.88, 42.36], [2.71, 2.51, 41.35], [5.44, 5.08, 41.4], [4.67, 3.85, 40.38], [0.75, 6.31, 40.38], [3.49, 6.3, 39.34], [1.92, 3.85, 39.33], [5.44, 7.65, 38.34], [2.71, 5.08, 38.31], [1.41, 5.81, 37.32], [4.0, 4.34, 37.32], [4.0, 6.91, 36.33], [1.41, 3.25, 36.32], [5.44, 5.08, 35.31], [2.71, 7.65, 35.34], [1.92, 6.42, 34.31], [3.49, 3.73, 34.31], [0.75, 3.73, 33.3], [4.66, 6.42, 33.29], [2.71, 5.08, 32.3], [5.44, 7.65, 32.27], [4.15, 3.25, 31.28], [1.26, 6.91, 31.28], [1.25, 4.32, 30.3], [4.14, 5.84, 30.29], [2.71, 2.53, 29.25], [5.45, 5.1, 29.33], [4.63, 3.9, 28.3], [0.69, 6.44, 28.38], [3.47, 6.22, 26.94], [1.83, 4.07, 27.37], [5.49, 7.73, 26.39], [2.56, 5.02, 26.01], [0.99, 5.67, 25.36], [3.2, 3.41, 25.34], [0.81, 8.82, 45.29], [4.59, 1.35, 45.29], [2.71, 10.22, 44.35], [5.44, 2.51, 44.27], [4.15, 8.5, 43.34], [1.27, 1.66, 43.36], [1.25, 9.41, 42.36], [4.17, 0.75, 42.36], [2.71, 7.65, 41.35], [5.44, 10.22, 41.4], [4.67, 8.99, 40.38], [0.75, 1.17, 40.38], [3.49, 1.16, 39.34], [1.92, 8.99, 39.33], [5.44, 2.51, 38.34], [2.71, 10.22, 38.31], [1.41, 0.68, 37.32], [4.0, 9.48, 37.32], [4.0, 1.77, 36.33], [1.41, 8.38, 36.32], [5.44, 10.22, 35.31], [2.7, 2.51, 35.34], [1.92, 1.28, 34.31], [3.49, 8.87, 34.31], [0.75, 8.87, 33.3], [4.66, 1.28, 33.29], [2.71, 10.21, 32.3], [5.44, 2.51, 32.27], [4.15, 8.38, 31.28], [1.26, 1.77, 31.28], [1.25, 9.46, 30.31], [4.15, 0.69, 30.29], [2.71, 7.68, 29.25], [5.45, 10.24, 29.32], [4.63, 9.03, 28.3], [0.68, 1.31, 28.39], [3.47, 1.1, 26.98], [1.8, 9.25, 27.39], [5.48, 2.58, 26.4], [2.57, 10.17, 26.04], [0.99, 0.53, 25.35], [3.27, 8.6, 25.42]], "largest_force_eV_per_A": 0.074}, "notes_on_the_results": {"warnings": ["The joined cell has rearranged, moving an atom of O in SrWO₄ by 1.2 Å, and another search could end elsewhere."]}, "run_times": ["structure search with the learned potential PET-MAD and D3 (180 atoms): 443 s on 16 vCPUs (AMD EPYC).", "r²SCAN+rVV10 potentials and edges of a bulk crystal in our DFT code, 2 runs (8 to 12 atoms): 6 to 8 s each on 16 vCPUs (AMD EPYC, Intel Xeon).", "HSE06 band edges of a bulk crystal in our DFT code, 2 runs (8 to 12 atoms): 14 to 15 s each on 16 vCPUs (Intel Xeon).", "r²SCAN+rVV10 relaxation of a slab in our DFT code, 3 runs (84 to 180 atoms): 85 to 722 s each on 16 vCPUs (AMD EPYC, Intel Xeon).", "r²SCAN+rVV10 single point of a slab in our DFT code, 3 runs (84 to 180 atoms): 43 to 279 s each on 16 vCPUs (AMD EPYC, Intel Xeon)."]}